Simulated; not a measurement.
{"formula": "Ca2TiO4", "space_group": "Pnma", "property": "lattice thermal conductivity", "of": {"temperature_K": 600}, "method": {"name": "the phonons' Boltzmann equation with three-phonon, four-phonon and isotope scattering, and wave-like tunnelling between branches, on forces from r²SCAN", "program": "The DFT code, phono3py 4.13 and FourPhonon 1.3, with our own scripts for the force constants", "known_error": "In our test of r²SCAN near 300 K on 44 crystals that are bonded in three dimensions, it lay typically 13% above single crystals' measured values and 50% above polycrystals', and one in ten was off by a factor of 2."}, "notes": ["The crystal is taken as perfectly ordered, and any mixing of its elements on one kind of site, as in a solid solution, would usually lower the conductivity, and greatly if their masses differ widely.", "The conductivity is a mean over directions, for the perfect lattice as it is at 0 K, whether or not that survives to this temperature.", "The force constants were fitted to the forces in 50 randomly displaced supercells, with Born charges found by perturbation theory with r²SCAN.", "The strongest bonds set the cubic forces' share, which says little of a loosely held atom.", "The carriers' medians are weighted by the heat that each mode carries, and that of the free path needn't be the product of the other two. These medians follow whichever modes still carry the heat, so more scattering can raise them.", "Branches are counted from the lowest at each wavevector.", "The phonons' mesh has 189 wavevectors, and a listed mode's share of the heat is that of all its equivalent wavevectors together. The modes nearest Γ also stand for the longer waves that the mesh misses, so their shares, and those of the lowest frequencies, depend on the mesh.", "Tunnelling between branches is in the conductivity, and is left out of the shares of the heat and of the medians.", "The grains' walls are taken to scatter every phonon. The values by axis within one grain have the bulk crystal's tunnelling.", "An element's sites are numbered in the order in which the structure lists them.", "Wavevectors q are in the reciprocal axes of the conventional cell.", "The remaining notes are on the crystal's structure and ground state.", "In a wide-gap oxide of Ti, V, Nb, Ta, Mo or W, the gap in r²SCAN is typically 0 to 15% below the measured edge of absorption, by our tests."], "structure": {"cell": {"a": 11.356, "b": 6.754, "c": 5.39}, "sites": [["Ca", "4a", 0, 0, 0], ["Ca", "4c", 0.2223, 0.25, 0.4929], ["Ti", "4c", 0.4038, 0.25, 0.9351], ["O", "4c", 0.0479, 0.25, 0.7152], ["O", "4c", 0.4071, 0.25, 0.2755], ["O", "8d", 0.1633, 0.5397, 0.2802]], "relaxed_in": "r²SCAN", "starting_structure": "a guess, made by putting other elements into another crystal's structure, and relaxing or resizing it with learned potentials"}, "values": {"conductivity_W_per_m_K": 3.3, "conductivity_by_axis_W_per_m_K": {"a": 2.3, "b": 3.8, "c": 3.8}, "isotopically_pure_conductivity_W_per_m_K": 3.3, "conductivity_in_100_nm_grains_W_per_m_K": 2.7, "conductivity_by_axis_within_one_100_nm_grain_W_per_m_K": {"a": 1.9, "b": 3.2, "c": 3.1}, "frequency_below_which_heat_is_carried_in_100_nm_grains_cm-1": {"50%": 84, "90%": 212}, "percent_of_heat_by_the_lowest_three_branches_in_100_nm_grains": 54, "lattice_thermal_diffusivity_mm2_per_s": 1.3, "isochoric_heat_capacity_MJ_per_m3_K": 2.6, "heat_carriers": {"median_free_path_nm": 15, "median_speed_km_per_s": 3.5, "median_lifetime_ps": 3.9, "percent_of_heat_capacity_that_carries_half_the_heat": 0.84}, "frequency_below_which_heat_is_carried_cm-1": {"50%": 73, "90%": 184}, "percent_of_heat_by_frequency_cm-1": {"0 to 50": 27, "50 to 100": 41, "100 to 150": 16, "150 to 200": 8, "200 to 250": 2, "250 to 300": 1, "300 to 350": 1, "over 350": 5}, "percent_of_heat_by_branch": {"1": 20, "2": 26, "3": 16, "4": 6, "5": 5, "6": 2, "7 to 84": 25}, "modes_that_carry_the_most_heat": [{"branch": 3, "at": "q = (0, 0, 1/9)", "equivalent_wavevectors": 2, "frequency_cm-1": 55, "speed_km_per_s": 7.9, "lifetime_ps": 14, "percent_of_heat": 5.2}, {"branch": 2, "at": "q = (0, 1/7, 1/9)", "equivalent_wavevectors": 4, "frequency_cm-1": 39, "speed_km_per_s": 4.0, "lifetime_ps": 26, "percent_of_heat": 4.4}, {"branch": 2, "at": "q = (1/3, 0, 1/9)", "equivalent_wavevectors": 4, "frequency_cm-1": 44, "speed_km_per_s": 3.6, "lifetime_ps": 18, "percent_of_heat": 3.4}, {"branch": 3, "at": "q = (0, 1/7, 0)", "equivalent_wavevectors": 2, "frequency_cm-1": 48, "speed_km_per_s": 6.6, "lifetime_ps": 11, "percent_of_heat": 2.9}, {"branch": 2, "at": "q = (1/3, 1/7, 1/9)", "equivalent_wavevectors": 8, "frequency_cm-1": 54, "speed_km_per_s": 3.6, "lifetime_ps": 8.4, "percent_of_heat": 2.6}, {"branch": 1, "at": "q = (1/3, 1/7, 1/9)", "equivalent_wavevectors": 8, "frequency_cm-1": 48, "speed_km_per_s": 3.5, "lifetime_ps": 8.2, "percent_of_heat": 2.4}, {"branch": 3, "at": "q = (0, 1/7, 1/9)", "equivalent_wavevectors": 4, "frequency_cm-1": 71, "speed_km_per_s": 7.0, "lifetime_ps": 4.0, "percent_of_heat": 2.1}, {"branch": 3, "at": "q = (1/3, 0, 0)", "equivalent_wavevectors": 2, "frequency_cm-1": 59, "speed_km_per_s": 5.5, "lifetime_ps": 6.9, "percent_of_heat": 2.0}], "heat_capacity_weighted_anharmonic_linewidth_percent_of_frequency": 3.6, "cubic_forces_at_classical_thermal_displacements_percent_of_harmonic": 22, "four_phonon_percent_of_heat_carrying_phonons_scattering": 8, "tunnelling_percent_of_conductivity": 17}, "ground_state": {"method": "r²SCAN", "program": "dft", "energy_above_hull_meV_per_atom": 0, "magnetic_order": "none"}, "notes_on_the_results": {"notes": ["The conductivity would be 7% higher without four-phonon scattering, and unchanged in the relaxation-time approximation.", "Our own correction for the longest sound waves, which phono3py's mesh samples poorly, gives 12% of the conductivity.", "Tunnelling isn't calculated again for the mean values without four-phonon scattering, with one isotope of each element and in grains, but is held at 0.57 W/(m K).", "By the fitted force constants, the lowest optical mode at Γ is 69 cm⁻¹, with 62% of its kinetic energy on Ca (51% on Ca1 and 11% on Ca2), 24% on O (13% on O1) and 14% on Ti; and the lowest mode of the waves that double the cell, at q = (1/2, 0, 0), is 51 cm⁻¹, moving the atoms mostly along b, with 43% of its kinetic energy on Ca (25% on Ca1 and 18% on Ca2), 32% on O (15% on O3) and 25% on Ti.", "A separate calculation of its harmonic spectrum, by frozen waves, found no imaginary mode at its own wavevectors."]}, "run_times": {"this_property": ["Drawing of randomly displaced supercells: 3 s on 4 vCPUs (AMD EPYC).", "r²SCAN single point, 50 runs: from 8 s (140 atoms, 1 k-point) to 46 s (140 atoms, 6 k-points) on 16 vCPUs (AMD EPYC), summing to 16 min.", "r²SCAN single point, 4 runs (84 atoms, 2 k-points): 19 to 28 s each on 4 vCPUs (AMD EPYC), summing to 92 s.", "r²SCAN DFPT permittivity and Born charges with their ground state (28 atoms, 24 k-points, further k-points of its own for the field's response): 18 s on 16 vCPUs (AMD EPYC).", "phono3py and FourPhonon, phonon Boltzmann transport with three-phonon scattering and randomly sampled four-phonon processes, after a fit of force constants to given forces (28 atoms, 189 three-phonon q-points): 5.9 min on 16 vCPUs (AMD EPYC).", "Together these used 6.0 vCPU-hours."]}}